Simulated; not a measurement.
{"formula": "FrK2Ag3P2", "space_group": "R-3m", "property": "effective masses", "method": {"name": "r²SCAN+rVV10 without spin–orbit coupling or phonons, as the bare bands' conductivity masses, averaged over each edge's carriers at 300 K", "program": "The DFT code and BoltzTraP2 26.3.1", "known_error": "In our tests against HSE06 with spin–orbit coupling, r²SCAN's mean masses were 8% off for the electrons of 12 semiconductors and 13% off for the holes of nine, which were mostly too light."}, "notes": ["A carrier's mass is the harmonic mean over directions.", "The distance to the next band is the least at one k-point, among the states within 0.1 eV of the edge.", "Spin–orbit coupling on its heavy atoms can change the masses markedly.", "Spin–orbit coupling splits a degenerate valence top, and can make the holes' density-of-states mass lighter.", "Coordinates of k are in the reciprocal axes of the conventional cell.", "The remaining notes are on the crystal's structure and ground state.", "Nearly all the compounds of Fr from which the hull is built are copies of like elements' compounds, so a missing competing phase is likelier than usual.", "The gap in r²SCAN+rVV10 is typically 20 to 30% too narrow, by our tests."], "values": {"electron_mass_mₑ": 0.28, "electron_masses_by_direction_mₑ": {"in the ab plane": 0.24, "along c": 0.41}, "electron_density_of_states_mass_mₑ": 0.28, "effective_density_of_conduction_states_at_300_K_per_cm3": 3.6e+18, "conduction_bottom_at": "zone-boundary point k = (0, 0, 1.5)", "distance_to_the_next_conduction_band_eV": 0.75, "hole_mass_mₑ": 0.58, "hole_masses_by_direction_mₑ": {"in the ab plane": 0.47, "along c": 1.1}, "hole_density_of_states_mass_mₑ": 1.1, "effective_density_of_valence_states_at_300_K_per_cm3": 3e+19, "valence_top_at": "zone-boundary point k = (0, 0, 1.5)", "distance_to_the_next_valence_band_eV": 0.0}, "structure": {"cell": {"a": 5.983, "c": 21.162}, "sites": [["Fr", "3a", 0, 0, 0], ["K", "6c", 0, 0, 0.4076], ["Ag", "9d", 0.5, 0, 0.5], ["P", "6c", 0, 0, 0.2489]], "relaxed_in": "r²SCAN+rVV10", "starting_structure": "a guess, made by putting other elements into another crystal's structure, with its cell estimated from like compounds, by learned potentials and a fit to DFT's volumes"}, "ground_state": {"method": "r²SCAN+rVV10", "program": "dft", "energy_above_hull_meV_per_atom": 0, "magnetic_order": "none"}, "notes_on_the_results": {"notes": ["Two bands meet at the valence top, to within 5 meV."]}, "run_times": {"this_property": ["r²SCAN+rVV10 single point with band energies (8 atoms, 50 k-points, bands at 32 k-points): 19 s on 4 vCPUs (AMD EPYC).", "r²SCAN+rVV10 single point with band energies, 5 runs (8 atoms, 50 k-points): from 11 s (bands at 149 k-points) to 22 s (bands at 320 k-points) on 16 vCPUs (AMD EPYC), summing to 81 s.", "BoltzTraP2, band interpolation and Boltzmann transport (8 atoms, 3 bands, 522 irreducible k-points): 12 s on 4 vCPUs (AMD EPYC).", "Together these used 24 vCPU-minutes."]}}